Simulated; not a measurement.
{"formula": "Ba9Al4", "space_group": "I4/m", "property": "orbital make-up of the electronic states", "method": {"name": "r²SCAN, with Löwdin's projections of the states", "program": "our DFT code", "known_error": "In our tests on 61 crystals, our DFT code and VASP agreed within 0.05 eV on a centre and 1 point on a share nine times in ten, but another choice of orbitals often changes a share by 10 to 60% of itself, and typically moves a centre by 0.1 eV, or by 0.3 for an early metal's d and 0.7 for a metal's p."}, "notes": ["Our DFT code projects the states on free atoms' orbitals, made orthogonal by Löwdin's method, and our own script averages over energy, so counts and shares are approximate."], "caution": "The crystal's structure or ground state is in some doubt; see the notes after the results.", "values": {"filled_shells": null, "shares_at_the_fermi_level_percent": null}, "structure": {"cell": {"a": 13.881, "c": 5.917}, "sites": [["Ba", "2a", 0, 0, 0], ["Ba", "8h", 0.1163, 0.368, 0], ["Ba", "8h", 0.3116, 0.6098, 0], ["Al", "8h", 0.1008, 0.761, 0]], "relaxed_in": "r²SCAN", "starting_structure": "a guess, made by putting other elements into another crystal's structure, and relaxing or resizing it with learned potentials"}, "ground_state": {"method": "r²SCAN", "program": "our DFT code", "energy_above_hull_meV_per_atom": 51, "magnetic_order": "ferromagnetic", "kind_of_order_is_decided_in_this_method": false}, "notes_on_the_results": {"notes": ["A run for this analysis departs from the ground state's: a moment differs by 0.21 μB. So one of the two isn't converged, or they are in different states. For that reason its figures, which follow, don't count as the crystal's values. Filled states per atom, of the shells that this analysis covers, with their centre, and in brackets their mean energies around the 10% and the 90% mark: Ba 5p, 6.0 electrons at −14.21 eV (−14.55 to −13.93); Al 3p, 3.3 electrons at −0.64 eV (−2.47 to −0.10). Energies are from the Fermi level, and states are counted down to −17 eV. A shell may have gaps between its marks, and a little weight in a distant band can pull either one far out.", "A run for this analysis departs from the ground state's: a moment differs by 0.21 μB. So one of the two isn't converged, or they are in different states. For that reason its figures, which follow, don't count as the crystal's values. States at the Fermi level, per eV and per atom of each element: Ba 5d 0.881 and Al 3p 1.617. So the states there are 50% Ba 5d, 41% Al 3p and 10% in other orbitals. The d shell of Ba is wide enough to take in part of its neighbours' states, so its share can be too high. All the states, of both spins, per eV and atom: 1.224 at the Fermi level. Below it they average 1.568 over 0.3 eV and 1.103 over 1.5 eV, and above it 0.785 and 0.917. Within 1.5 eV of the Fermi level, and averaged over about 0.1 eV, that density is highest (1.84) at the upper end of that range. It is lowest (0.38) at +0.35 eV.", "The remaining notes are on the crystal's structure and ground state.", "The magnetic order is undecided, since a rougher run with opposed spins, which are slight within the atomic spheres, ended near or below parallel spins and wasn't followed up. DFT often gives a metal weak moments that the real one lacks, so this one's may not be real."]}, "run_times": {"this_property": ["Our DFT code, r²SCAN single point with density of states, 4 runs (13 atoms, 12×12×12 k-mesh for the density of states, spin-polarised): from 3.6 min (7×7×7 k-mesh) to 6.9 min (10×10×10 k-mesh) on 16 vCPUs (AMD EPYC), summing to 21 min.", "Of these, the runs added for the analysis of the shells (methods run: r²SCAN) used 2.6 vCPU-hours.", "Of these, the runs added for the analysis of the Fermi level (methods run: r²SCAN) used 2.9 vCPU-hours.", "A calculation may also rest on runs that weren't added for it."]}}